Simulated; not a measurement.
{"formula": "Fr2VSeS2", "space_group": "C2/m", "property": "band gap", "method": {"name": "HSE06, without phonons or spin–orbit coupling, but for the values that name the coupling", "program": "dft", "known_error": "We have no test on such crystals, and in our tests on other compounds of early transition metals HSE06 was usually wider than the measured gap, mostly an edge of absorption, by 0.4 to 1.0 eV."}, "notes": ["HSE06's band edges were sought on its k-mesh, at points where the ground state's bands lie at or near their edges, and where its own levels pointed to a narrower gap. So a place that symmetry doesn't fix is usually taken from those bands, and is only rough.", "The change that spin–orbit coupling makes to the gap is from HSE06 made self-consistent with it.", "Coordinates of k are in the reciprocal axes of the conventional cell.", "The remaining notes are on the crystal's structure and ground state.", "Nearly all the compounds of Fr from which the hull is built are copies of like elements' compounds, so a missing competing phase is likelier than usual."], "structure": {"cell": {"a": 14.035, "b": 7.369, "c": 10.161, "beta": 125.86}, "sites": [["Fr", "4i", 0.073, 0, 0.3528], ["Fr", "4i", 0.2814, 0, 0.174], ["V", "4i", 0.3995, 0, 0.8432], ["Se", "4i", 0.3972, 0, 0.617], ["S", "4g", 0, 0.2612, 0], ["S", "4i", 0.225, 0, 0.782]], "relaxed_in": "r²SCAN+rVV10", "starting_structure": "a guess, made by putting other elements into another crystal's structure, with its cell estimated from like compounds, by learned potentials and a fit to DFT's volumes"}, "values": {"band_gap_eV": 2.08, "gap_type": "indirect", "valence_top_at": "zone-boundary point k = (0.5, 0.5, −0.5)", "conduction_bottom_at": "Γ", "least_direct_gap_eV": 2.17, "least_direct_gap_at": "near k = (0.02, 0.44, −0.01)", "band_gap_with_spin_orbit_eV": 2.08, "least_direct_gap_with_spin_orbit_eV": 2.17}, "ground_state": {"method": "r²SCAN+rVV10", "program": "dft", "energy_above_hull_meV_per_atom": 4, "band_gap_eV": 0.95, "band_gap_with_spin_orbit_eV": 0.95, "magnetic_order": "none"}, "run_times": {"this_property": ["HSE06 single point with band energies, 2 runs (12 atoms): 24 s (12 k-points, bands at 3 k-points) and 45 s (36 k-points, bands at 6 k-points) on 32 vCPUs (Intel Xeon).", "HSE06+SOC single point with band energies (12 atoms, 12 k-points, bands at 3 k-points): 20 min on 32 vCPUs (Intel Xeon).", "Together these used 11 vCPU-hours."]}}